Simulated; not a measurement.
{"material": "Pm-3m NdZn(100) on R-3m BaTiF₆(10-10)", "family": "metals on semiconductors and insulators", "design": {"substrate": "BaTiF6", "film": "NdZn", "fit": 1}, "method": "One abrupt interface between two stoichiometric slabs in vacuum, at 0 K, with the film strained to the substrate. Indices are on the axes of each space group's standard setting. Each crystal was relaxed beforehand in r²SCAN+rVV10 in VASP. The learned potential PET-MAD ranked its faces and endings, and with D3 chose the arrangement, and but for magnetic metals and some other magnets set the film's thinning and inner displacements and each slab's far face, which DFT holds as they are. r²SCAN+rVV10 in our DFT code (PAW, 480 eV, dipole correction) relaxed up to 6 Å on each side of the interface, and the same atoms of each slab alone, for up to three pairs of endings. The values are those of the pair with the highest work of separation less the cost of its two cuts, which is the potential's less what the bare slabs gain in DFT. Band edges are those of the unstrained bulk crystals in HSE06, plus any spin–orbit shift from r²SCAN in VASP, lined up by the atoms' potentials in each slab's middle, and followed to the interface along any field there.", "check_against_measurements": {"summary": "The barriers were compared with published measurements on 249 pairs, whatever face was measured and with a pair's two barriers related by its measured gap, and were 0.45 eV off for electrons and 0.53 for holes (root mean square), with the largest misses on wide gaps. Their differences between two substrates under one metal beat predicting none, though for electrons only narrowly without the gaps of over 5 eV, but those between two metals on one substrate didn't: they were 0.44 eV off against 0.38, though 70% of those measured at 0.2 eV or more had the right sign. The works were compared with those of 62 pairs, mostly from liquid drops on ceramics or glass and then raised by 28% (the median by which the solid metals' calculated surface energies exceed their liquids' measured surface tensions), and were 0.76 J/m² too high on average, most of all on nitrides, SiC and diamond, and their differences were worse than predicting none (1.04 against 0.54 J/m²). The dipole is unchecked. Where two metals' barriers were calculated to differ by 0.65 eV or more, the measured difference was typically a third of that, so a ranking of metals is the calculation's, and may not hold in real contacts. The 25 electron barriers that were calculated at 0.6 eV or less, with 1.5 eV or more for holes, were 0.5 eV too low on average. About a fifth of the library was added after this comparison: most of its magnets, ordered alloys and semimetals, every crystal of over 24 atoms, and those with Pr, Nd or a noble gas. Eleven electron barriers with those metals, seven of them Cr's, were then 0.77 eV off, or 0.43 without Cr on BN, which was 2.2 eV too low. Three more were stopped unfinished.", "properties": {"electron barrier": {"bar": "missed, with an error in a change of substrate of 0.63 eV, against a bar of 0.40 and 1.31 for predicting no change", "least_change_taken_as_resolved": "0.65 eV"}, "hole barrier": {"bar": "missed, with an error in a change of substrate of 0.80 eV, against a bar of 0.40 and 1.71 for predicting no change", "least_change_taken_as_resolved": "0.8 eV"}}, "failed": {"a barrier's change between two metals on one substrate": "an error of 0.44 eV, against a bar of 0.40 and 0.38 for predicting no change", "work of separation": "an error in a change of 1.04 J/m², against a bar of 0.45 and 0.54 for predicting no change"}}, "known_limit": "Against measurements of liquid metals on crystals with a gap, this method's works of separation did worse than predicting no change. They are those of ideal, clean faces, and can be many times the measured ones, above all on diamond, SiC and nitrides.", "warnings": ["The 4f electrons of Nd are held in the core, as for a trivalent atom, by pslibrary's PAW files with an added f projector that was set by agreement with VASP.", "Nothing tests how far the two crystals would react in time, or whether this interface could be grown. Other faces, endings or oxygen contents can give very different values."], "caution": "Some of these results are doubtful; see the notes after them.", "substrate": {"formula": "BaTiF6", "space_group": "R-3m", "lattice_lengths_A": [7.346, 7.346, 7.177], "face": "(10-10)", "cells_in_the_ending": 1, "outer_planes_before_relaxing": "F, F₂ at 0.7 Å, BaTi at 1.5 Å, F₃ at 2.2 Å (the cut goes through a plane of F₃, and leaves it partly filled, with F)", "on_the_relaxed_bare_face": "each element's outermost atom lies at a depth of 0.0 Å for F, 1.3 Å for Ti and 1.6 Å for Ba", "hse06_gap_eV": 6.64, "r2scan_rvv10_gap_without_spin_orbit_coupling_eV": 4.98, "spin_orbit_coupling_included": true, "bare_ionisation_energy_eV": 10.59, "bare_electron_affinity_eV": 3.95}, "film": {"formula": "NdZn", "space_group": "Pm-3m", "lattice_lengths_A": [3.652, 3.652, 3.652], "face": "(100)", "cells_in_the_ending": 1, "outer_planes_before_relaxing": "Nd, Zn at 1.8 Å", "on_the_relaxed_bare_face": "each element's outermost atom lies at a depth of 0.0 Å for Nd and 1.7 Å for Zn", "note": "The lattice lengths are the unstrained crystal's, and the bare levels the strained film's.", "bare_work_function_eV": 3.11}, "fit": "4 cells of NdZn(100) on 1 of BaTiF₆(10-10), with [001] along [0001], in 52.7 Å² and 104 atoms; the film is strained by +0.6% and −1.7% in the plane and +0.9% along its normal", "values": {"electron_barrier_eV": 0.48, "hole_barrier_eV": 6.16, "work_of_separation_J_per_m2": 1.05, "shortest_distance_across_A": 2.36, "interface_dipole_eV": -1.32}, "standard_errors": {"electron_barrier_eV": 0.2, "hole_barrier_eV": 0.2, "interface_dipole_eV": 0.2}, "definitions": {"electron_barrier_eV": "The substrate's conduction edge less the Fermi level.", "hole_barrier_eV": "The Fermi level less the substrate's valence edge.", "work_of_separation_J_per_m2": "The energy to part the interface into two relaxed slabs, with the film still strained.", "shortest_distance_across_A": "The shortest distance between an atom of the substrate and one of the film.", "interface_dipole_eV": "How far joining raises the film's levels against the substrate's, from where a common vacuum level puts them.", "standard_errors": "Rough allowances for tied endings, a field in a slab, charge in r²SCAN's bands or a semimetal's gap on the k-mesh. They aren't statistical, and leave out the method's own error."}, "search": ["the learned potential PET-MAD, with D3's dispersion, relaxed 32 placings of 2 pairs of endings, and has a work of separation of 1.28 J/m² for this one", "BaTiF₆ ends, before relaxing and in one cell of its face, in F, F₂ at 0.7 Å, BaTi at 1.5 Å, F₃ at 2.2 Å (the cut goes through a plane of F₃, and leaves it partly filled, with F)", "NdZn ends, before relaxing and in one cell of its face, in Nd, Zn at 1.8 Å", "the potential has no spin, and was given La in place of Nd"], "other_endings": ["in the same DFT with NdZn ending in Zn, Nd at 1.8 Å, which ranks 0.42 J/m² behind: electron barrier 0.60 eV, hole barrier 6.04 eV, dipole −0.51 eV and work of separation 0.61 J/m², with a bare work function of 4.04 eV for NdZn and Zn–F nearest across (its joined cell's furthest atom, of Zn, moved 0.86 Å; less sure, for charge in r²SCAN's own bands)"], "bonding": "shortest distance across 2.36 Å (Nd–F, the film's atom first); contacts within 1.17 times their covalent radii and 0.7 Å of both atoms' shortest: Nd–F 13.3 per nm² at 2.36–2.69 Å, Nd–Ti 1.9 per nm² at 3.08 Å", "structure": {"cell_A": [[7.177, 0.0, 0.0], [0.0, 7.346, 0.0], [0.0, 0.0, 48.0]], "symbols": "F F F Ba Ti F F F F F F Ba Ti F F F F F F Ba Ti F F F F F F Ba Ti F F F F F F Ba Ti F F F F F F Ba Ti F F F F F F Ba Ti F F F F F F Ba Ti F F F F F F Ba Ti F F F Zn Nd Zn Nd Zn Nd Zn Nd Zn Nd Zn Nd Zn Nd Zn Nd Zn Nd Zn Nd Zn Nd Zn Nd Zn Nd Zn Nd Zn Nd Zn Nd", "substrate_atoms": 72, "positions_from_the_learned_potential_A": [[4.72, 0.0, 6.65], [7.17, 1.25, 7.3], [0.01, 6.11, 7.3], [2.39, 0.0, 8.26], [6.0, 0.0, 7.97], [7.14, 3.68, 8.82], [4.88, 6.01, 8.79], [4.88, 1.34, 8.79], [2.31, 4.94, 9.35], [2.31, 2.41, 9.34], [7.06, 0.0, 9.57], [4.8, 3.68, 10.23], [1.18, 3.68, 10.17], [2.44, 0.0, 10.89], [0.13, 2.38, 11.01], [0.13, 4.97, 11.01], [4.7, 1.29, 11.62], [4.7, 6.06, 11.62], [2.38, 3.68, 11.62], [7.16, 0.0, 12.31], [3.59, 7.35, 12.39], [4.85, 3.67, 13.0], [2.46, 6.05, 13.12], [2.46, 1.29, 13.12], [7.11, 4.97, 13.75], [7.11, 2.38, 13.75], [4.72, 7.35, 13.87], [2.39, 3.67, 14.49], [5.98, 3.67, 14.49], [0.07, 7.35, 15.12], [4.85, 2.38, 15.24], [4.85, 4.97, 15.24], [2.33, 1.29, 15.87], [2.33, 6.05, 15.87], [7.11, 3.67, 15.99], [4.78, 7.35, 16.61], [1.2, 7.35, 16.61], [2.46, 3.67, 17.24], [0.07, 6.05, 17.36], [0.07, 1.29, 17.36], [4.72, 4.97, 17.99], [4.72, 2.38, 17.99], [2.33, 7.35, 18.11], [0.0, 3.67, 18.73], [3.59, 3.67, 18.73], [4.85, 7.35, 19.36], [2.46, 2.38, 19.48], [2.46, 4.97, 19.48], [7.11, 1.29, 20.11], [7.11, 6.05, 20.11], [4.72, 3.67, 20.23], [2.4, 7.35, 20.74], [5.99, 0.0, 20.8], [0.06, 3.65, 21.66], [4.9, 6.08, 21.67], [4.9, 1.27, 21.68], [2.36, 4.98, 22.36], [2.37, 2.36, 22.35], [0.01, 0.0, 22.3], [4.81, 3.68, 22.87], [1.26, 3.66, 23.07], [2.35, 0.0, 23.81], [0.15, 2.42, 24.0], [0.13, 4.91, 23.97], [4.73, 1.44, 24.62], [4.73, 5.94, 24.62], [2.48, 3.67, 24.61], [7.1, 7.33, 24.84], [3.58, 0.01, 25.23], [2.33, 5.92, 26.06], [2.33, 1.4, 26.09], [4.91, 0.08, 26.79], [0.51, 5.66, 41.35], [5.88, 0.15, 39.59], [0.5, 5.66, 37.67], [5.88, 0.15, 35.74], [0.5, 5.66, 33.9], [5.82, 0.59, 31.82], [1.0, 4.87, 29.59], [6.06, 6.92, 28.93], [4.09, 5.66, 41.35], [2.3, 0.15, 39.59], [4.09, 5.66, 37.67], [2.29, 0.15, 35.74], [4.09, 5.66, 33.9], [2.23, 7.14, 31.82], [3.77, 4.87, 29.64], [2.57, 7.33, 28.2], [0.51, 1.98, 41.35], [5.88, 3.82, 39.59], [0.5, 1.99, 37.67], [5.88, 3.83, 35.74], [0.5, 1.99, 33.9], [5.94, 4.11, 31.89], [0.96, 2.07, 29.82], [5.93, 3.12, 28.17], [4.09, 1.98, 41.35], [2.3, 3.82, 39.59], [4.09, 1.99, 37.67], [2.29, 3.83, 35.74], [4.09, 1.99, 33.9], [2.3, 3.62, 32.1], [3.75, 2.16, 29.91], [2.3, 3.67, 27.08]], "relaxed_positions_A": [[4.72, 0.0, 6.65], [7.17, 1.25, 7.3], [0.01, 6.11, 7.3], [2.39, 0.0, 8.26], [6.0, 0.0, 7.97], [7.14, 3.68, 8.82], [4.88, 6.01, 8.79], [4.88, 1.34, 8.79], [2.31, 4.94, 9.35], [2.31, 2.41, 9.34], [7.06, 0.0, 9.57], [4.8, 3.68, 10.23], [1.18, 3.68, 10.17], [2.44, 0.0, 10.89], [0.13, 2.38, 11.01], [0.13, 4.97, 11.01], [4.7, 1.29, 11.62], [4.7, 6.06, 11.62], [2.38, 3.68, 11.62], [7.16, 0.0, 12.31], [3.59, 7.35, 12.39], [4.85, 3.67, 13.0], [2.46, 6.05, 13.12], [2.46, 1.29, 13.12], [7.11, 4.97, 13.75], [7.11, 2.38, 13.75], [4.72, 7.35, 13.87], [2.39, 3.67, 14.49], [5.98, 3.67, 14.49], [0.07, 7.35, 15.12], [4.85, 2.38, 15.24], [4.85, 4.97, 15.24], [2.33, 1.29, 15.87], [2.33, 6.05, 15.87], [7.11, 3.67, 15.99], [4.78, 7.35, 16.61], [1.2, 7.35, 16.61], [2.46, 3.67, 17.24], [0.07, 6.05, 17.36], [0.07, 1.29, 17.36], [4.72, 4.97, 17.99], [4.72, 2.38, 17.99], [2.33, 7.35, 18.11], [0.0, 3.67, 18.73], [3.59, 3.67, 18.73], [4.85, 7.35, 19.36], [2.46, 2.38, 19.48], [2.46, 4.97, 19.48], [7.11, 1.29, 20.11], [7.11, 6.05, 20.11], [4.72, 3.67, 20.23], [2.4, 7.35, 20.84], [5.99, 0.0, 20.83], [0.04, 3.65, 21.61], [4.88, 6.07, 21.69], [4.88, 1.28, 21.68], [2.35, 5.0, 22.35], [2.37, 2.37, 22.32], [0.02, 0.01, 22.31], [4.8, 3.67, 22.88], [1.23, 3.67, 23.05], [2.36, 0.05, 23.79], [0.12, 2.41, 23.98], [0.07, 4.93, 23.91], [4.72, 1.43, 24.58], [4.72, 5.96, 24.64], [2.45, 3.68, 24.62], [7.12, 7.32, 24.83], [3.6, 0.02, 25.22], [2.27, 5.99, 26.03], [2.4, 1.42, 26.11], [4.91, 0.21, 26.79], [0.44, 5.65, 41.14], [5.82, 0.14, 39.37], [0.44, 5.65, 37.46], [5.82, 0.15, 35.53], [0.44, 5.66, 33.68], [5.79, 0.4, 31.87], [0.89, 4.89, 29.5], [5.97, 6.88, 28.78], [4.03, 5.65, 41.14], [2.24, 0.14, 39.37], [4.03, 5.65, 37.46], [2.23, 0.15, 35.53], [4.03, 5.66, 33.68], [2.23, 7.24, 31.69], [3.76, 4.83, 29.49], [2.58, 7.32, 28.12], [0.44, 1.98, 41.14], [5.82, 3.81, 39.37], [0.44, 1.98, 37.46], [5.82, 3.82, 35.53], [0.44, 1.98, 33.68], [5.85, 4.0, 31.71], [0.85, 1.99, 29.71], [5.83, 3.2, 28.06], [4.03, 1.98, 41.14], [2.24, 3.81, 39.37], [4.03, 1.98, 37.46], [2.23, 3.82, 35.53], [4.03, 1.98, 33.68], [2.24, 3.67, 31.92], [3.84, 2.06, 29.94], [2.2, 3.69, 26.99]], "largest_force_eV_per_A": 0.068}, "notes_on_the_results": {"warnings": ["BaTiF₆'s bare levels, and so the dipole, are those of its partly filled plane, and may be far from a real surface's. So may the line-up, where the crystals hardly bond.", "The Fermi level has reached r²SCAN's own conduction band, whose carriers hold it back, so the barriers are less sure. The edges are read just behind the relaxed atoms."]}, "run_times": ["structure search with the learned potential PET-MAD and D3 (104 atoms): 323 s on 16 vCPUs (AMD EPYC).", "r²SCAN+rVV10 potentials and edges of a bulk crystal in our DFT code (8 atoms): 5 s on 16 vCPUs (AMD EPYC).", "HSE06 band edges of a bulk crystal in our DFT code (8 atoms): 7 s on 16 vCPUs (AMD EPYC).", "r²SCAN+rVV10 relaxation of a slab in our DFT code, 2 runs (72 to 104 atoms): 119 to 593 s each on 16 vCPUs (Intel Xeon).", "r²SCAN+rVV10 single point of a slab in our DFT code, 2 runs (72 to 104 atoms): 84 to 544 s each on 16 vCPUs (Intel Xeon).", "r²SCAN+rVV10 relaxation of a slab in our DFT code, 2 runs (32 to 104 atoms): 129 to 1,062 s each on 16 vCPUs (Intel Xeon).", "r²SCAN+rVV10 single point of a slab in our DFT code, 3 runs (32 to 104 atoms): 186 to 5,505 s each on 16 vCPUs (Intel Xeon).", "r²SCAN+rVV10 relaxation of a slab in our DFT code, 2 runs (32 to 104 atoms): 182 to 4,562 s each on 16 vCPUs (Intel Xeon)."]}